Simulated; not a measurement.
{"series": "Core-level shifts of Ge in silicon", "what_changes": "its site, its partner and the charge", "about": "These values are gathered from the members' own records, and the series may have further members that aren't given here. A pair of members is compared in the methods that have both. The methods disagree on it if two put it in opposite orders, each by more than any stated margin, and it's otherwise too close to tell if one is within that margin. Signs are counted likewise. A percentage is null where the mean size is within the margin. Agreement between methods doesn't show that they're right.", "quantities": [{"quantity": "its Ge 2p shift, against the line of Ge_Si(0) in the same crystal, in eV", "methods_and_checks": ["Each is a ΔSCF shift in VASP, with a whole core hole, on r²SCAN's structure in a cell of 216 sites, and is positive for a higher binding energy. A small v is a vacancy. This method missed its lab check: r²SCAN's shifts of hosts' atoms were a mean 56% off those measured for the same bonds at surfaces, at interfaces and in films, mostly too large at charged defects and too small at neutral ones, and its shifts of guests were 89% off. That of Si–H in silicon had the wrong sign, and no metal's line was checked. With one k-point, atoms that should be alike beside a deep defect in silicon can differ in their places and shifts, and the most shifted of them is the one given. "], "members": [{"member": "Al_Si–Ge_Si(-1)", "note": "The Ge has 3 Si at 2.38 Å and 1 Al at 2.43 Å.", "r²SCAN": -0.75, "HSE06": -0.76, "PBEsol": -0.69}, {"member": "As_Si–Ge_Si(+1)", "note": "The Ge has 3 Si at 2.39 to 2.40 Å and 1 As at 2.48 Å.", "r²SCAN": 0.72, "HSE06": 0.75, "PBEsol": 0.66}, {"member": "B_Si–Ge_Si(-1)", "note": "The Ge has 1 B at 2.15 Å and 3 Si at 2.42 Å.", "r²SCAN": -0.4, "HSE06": -0.4, "PBEsol": -0.37}, {"member": "Bi_Si–Ge_Si(+1)", "note": "The Ge has 3 Si at 2.38 Å and 1 Bi at 2.66 Å.", "r²SCAN": 0.51, "HSE06": 0.53, "PBEsol": 0.47}, {"member": "Ga_Si–Ge_Si(-1)", "note": "The Ge has 3 Si at 2.38 Å and 1 Ga at 2.42 Å.", "r²SCAN": -0.68, "HSE06": -0.69, "PBEsol": -0.62}, {"member": "Ge_Si–C_i(0)", "note": "The Ge has 4 Si at 2.41 to 2.50 Å.", "r²SCAN": 0.07, "HSE06": 0.09, "PBEsol": 0.07}, {"member": "Ge_Si–Cl_i(+1)", "note": "The Ge has 4 Si at 2.36 to 2.41 Å.", "r²SCAN": 0.32, "HSE06": 0.33, "PBEsol": 0.3}, {"member": "Ge_Si–Cu_i(+1)", "note": "The Ge has 4 Si at 2.39 to 2.44 Å and 1 Cu at 2.78 Å.", "r²SCAN": 0.41, "HSE06": 0.43, "PBEsol": 0.39}, {"member": "Ge_Si–F_i(+1)", "note": "The Ge has 4 Si at 2.36 to 2.40 Å.", "r²SCAN": 0.36, "HSE06": 0.37, "PBEsol": 0.33}, {"member": "Ge_Si–F_i(-1)", "note": "The Ge has 4 Si at 2.40 to 2.48 Å.", "r²SCAN": -0.61, "HSE06": -0.62, "PBEsol": -0.56}, {"member": "Ge_Si–Ge_Si(0)", "note": "The Ge has 3 Si at 2.39 Å and 1 Ge at 2.43 Å.", "r²SCAN": 0.0, "HSE06": 0.0, "PBEsol": 0.0}, {"member": "Ge_Si–H_i(+1)", "note": "The Ge has 1 H at 1.66 Å and 3 Si at 2.38 Å. With the hole the lowest empty level lies only 0.13 eV in r²SCAN and 0.07 eV in PBEsol above the highest filled one, at this k-point, and the far atoms feel only part of the charge that they do of a hole in the perfect crystal (66% in PBEsol). So some charge may have fallen towards that hole, or another final state may lie close by, and this shift is less sure.", "r²SCAN": 1.0, "HSE06": 1.1, "PBEsol": 0.87}, {"member": "Ge_Si–H_i(-1)", "note": "The Ge has 4 Si at 2.41 to 2.58 Å.", "r²SCAN": -0.74, "HSE06": -0.77, "PBEsol": -0.67}, {"member": "Ge_Si–In_Si(-1)", "note": "The Ge has 3 Si at 2.37 Å and 1 In at 2.55 Å.", "r²SCAN": -0.75, "HSE06": -0.76, "PBEsol": -0.68}, {"member": "Ge_Si–Li_i(+1)", "note": "The Ge has 4 Si at 2.38 to 2.44 Å and 1 Li at 2.44 Å.", "r²SCAN": 0.51, "HSE06": 0.52, "PBEsol": 0.47}, {"member": "Ge_Si–N_Si(-1)", "note": "The Ge has 3 Si at 2.38 to 2.39 Å and 1 N at 3.02 Å.", "r²SCAN": -1.26, "HSE06": -1.29, "PBEsol": -1.09}, {"member": "Ge_Si–N_i(+1)", "note": "The Ge has 4 Si at 2.41 to 2.53 Å.", "r²SCAN": 0.43, "HSE06": 0.47, "PBEsol": 0.39}, {"member": "Ge_Si–N_i(-1)", "note": "The Ge has 4 Si at 2.38 to 2.40 Å.", "r²SCAN": -0.46, "HSE06": -0.47, "PBEsol": -0.42}, {"member": "Ge_Si–Na_i(+1)", "note": "The Ge has 4 Si at 2.35 to 2.48 Å and 1 Na at 2.51 Å.", "r²SCAN": 0.5, "HSE06": 0.52, "PBEsol": 0.47}, {"member": "Ge_Si–O_i(0)", "note": "The Ge has 4 Si at 2.37 to 2.40 Å.", "r²SCAN": -0.09, "HSE06": -0.09, "PBEsol": -0.09}, {"member": "Ge_Si–S_Si(0)", "note": "The Ge has 3 Si at 2.35 to 2.37 Å and 1 S at 2.77 Å. With the hole the far atoms feel only part of the charge that they do of a hole in the perfect crystal (69% in r²SCAN, 72% in HSE06 and 67% in PBEsol). So some charge may have fallen towards that hole, or another final state may lie close by, and this shift is less sure.", "r²SCAN": -0.5, "HSE06": -0.58, "PBEsol": -0.32}, {"member": "Ge_Si–Sb_Si(+1)", "note": "The Ge has 3 Si at 2.38 Å and 1 Sb at 2.60 Å.", "r²SCAN": 0.58, "HSE06": 0.6, "PBEsol": 0.54}, {"member": "Ge_Si–Se_Si(+2)", "note": "The Ge has 3 Si at 2.39 Å and 1 Se at 2.62 Å. With the hole the lowest empty level lies only 0.09 eV in r²SCAN above the highest filled one, at this k-point, and the far atoms feel only part of the charge that they do of a hole in the perfect crystal (63% in r²SCAN). So some charge may have fallen towards that hole, or another final state may lie close by, and this shift is less sure.", "r²SCAN": 1.3, "HSE06": 1.43}, {"member": "Ge_Si–Se_Si(0)", "note": "The Ge has 3 Si at 2.36 to 2.37 Å and 1 Se at 2.68 Å. With the hole the far atoms feel only part of the charge that they do of a hole in the perfect crystal (73% in r²SCAN and 66% in PBEsol). So some charge may have fallen towards that hole, or another final state may lie close by, and this shift is less sure.", "r²SCAN": -0.17, "HSE06": -0.22, "PBEsol": -0.06}, {"member": "Ge_Si–Si_i(+2)", "note": "The Ge has 5 Si at 2.40 to 2.80 Å.", "r²SCAN": 0.83, "HSE06": 0.85, "PBEsol": 0.77}, {"member": "Ge_Si–Sn_Si(0)", "note": "The Ge has 3 Si at 2.38 Å and 1 Sn at 2.57 Å. With the hole the far atoms feel only part of the charge that they do of a hole in the perfect crystal (72% in r²SCAN). So some charge may have fallen towards that hole, or another final state may lie close by, and this shift is less sure.", "r²SCAN": -0.12, "HSE06": -0.11, "PBEsol": -0.1}, {"member": "Ge_Si–Te_Si(+2)", "note": "The Ge has 3 Si at 2.39 Å and 1 Te at 2.69 Å. With the hole the lowest empty level lies only 0.11 eV in PBEsol above the highest filled one, at this k-point. So some charge may have fallen towards that hole, or another final state may lie close by, and this shift is less sure.", "r²SCAN": 1.23, "HSE06": 1.3, "PBEsol": 1.12}, {"member": "Ge_Si–Te_Si(0)", "note": "The Ge has 3 Si at 2.36 to 2.37 Å and 1 Te at 2.76 Å. With the hole the far atoms feel only part of the charge that they do of a hole in the perfect crystal (51% in r²SCAN, 54% in HSE06 and 52% in PBEsol). So some charge may have fallen towards that hole, or another final state may lie close by, and this shift is less sure.", "r²SCAN": -0.06, "HSE06": -0.11, "PBEsol": 0.04}, {"member": "Ge_Si–Zn_Si(-2)", "note": "The Ge has 3 Si at 2.38 Å and 1 Zn at 2.39 Å.", "r²SCAN": -1.24, "HSE06": -1.26, "PBEsol": -1.13}, {"member": "Ge_Si–v_Si(0)", "note": "The Ge has 3 Si at 2.40 to 2.52 Å. In the search for starts, another spin was too close to this closed shell to tell which is lower. With the hole the far atoms feel only part of the charge that they do of a hole in the perfect crystal (60% in r²SCAN and 59% in PBEsol). So some charge may have fallen towards that hole, or another final state may lie close by, and this shift is less sure.", "r²SCAN": -0.29, "HSE06": -0.19, "PBEsol": -0.28}, {"member": "Ge_i(+2)", "note": "The Ge has 10 Si at 2.50 to 2.79 Å.", "r²SCAN": 1.71, "HSE06": 1.88, "PBEsol": 1.55}, {"member": "Ge_i(0)", "note": "The Ge has 7 Si at 2.37 to 2.91 Å.", "r²SCAN": 0.0, "HSE06": 0.0, "PBEsol": 0.02}], "agreement": {"margin": 0.1, "all methods": {"on_each_member's_sign": {"agree": 25, "disagree": 0, "too_close_to_tell": 7}, "on_each_pair's_order": {"agree": 440, "disagree": 0, "too_close_to_tell": 56}}, "HSE06 against r²SCAN": {"on_each_member's_sign": {"agree": 27, "disagree": 0, "too_close_to_tell": 5}, "on_each_pair's_order": {"agree": 449, "disagree": 0, "too_close_to_tell": 47}, "mean_difference": 0.0153, "mean_absolute_difference_as_percent_of_the_mean_size": 6.0, "mean_absolute_difference_in_changes_between_members_as_percent_of_their_mean_size": 6.5}, "PBEsol against r²SCAN": {"on_each_member's_sign": {"agree": 24, "disagree": 0, "too_close_to_tell": 7}, "on_each_pair's_order": {"agree": 416, "disagree": 0, "too_close_to_tell": 49}, "mean_difference": 0.0103, "mean_absolute_difference_as_percent_of_the_mean_size": 10.9, "mean_absolute_difference_in_changes_between_members_as_percent_of_their_mean_size": 11.1}}}]}